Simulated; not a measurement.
{"series": "Adsorption of HfCl4 on bare TiO₂ and SrTiO₃", "what_changes": "the form and face", "about": "These values are gathered from the members' own records, and the series may have further members that aren't given here. A pair of members is compared in the methods that have both. The methods disagree on it if two put it in opposite orders, each by more than any stated margin, and it's otherwise too close to tell if one is within that margin. Signs are counted likewise. A percentage is null where the mean size is within the margin. Agreement between methods doesn't show that they're right.", "quantities": [{"quantity": "adsorption energy, in eV", "methods_and_checks": ["Plane-wave PAW DFT, with one adsorbate in a periodic slab's cell. A learned potential proposed the poses, r²SCAN+rVV10 relaxed the best, and the other functionals took its lowest structure, which they relaxed again on metals and left as it was elsewhere, so another form may be lower in them. Each value is for the lowest structure found in which the adsorbate stays whole, counted from the clean slab and the free adsorbate, and is negative for binding. A member that reacted in every start, or in effect in its lowest structure, is missing. Reactions weren't searched for and no barrier was calculated, so a member with no remark on a lower product may be only metastable too. Members can also differ in their cell, as each one's coverage shows, and unlike surfaces in their slab's thickness and in how fully they're ended."], "members": [{"member": "bare rutile TiO₂(110)", "note": "0.9 per nm²; Hf bonded to the surface's O at 2.07 Å; the search also met a lower product of a reaction, at -3.15 eV in r²SCAN+rVV10; its class is unchecked against measurements", "r²SCAN+rVV10": -2.22, "rev-vdW-DF2": -1.8, "RPBE-D3": -1.48, "HSE06-D3": -2.52, "ωB97M-V": -2.36}, {"member": "bare anatase TiO₂(101)", "note": "0.9 per nm²; Hf bonded to the surface's O at 2.07 Å; its class is unchecked against measurements", "r²SCAN+rVV10": -2.64, "rev-vdW-DF2": -2.09, "RPBE-D3": -1.55, "HSE06-D3": -2.9, "ωB97M-V": -2.72}, {"member": "bare anatase TiO₂(001)", "note": "0.8 per nm²; Hf bonded to the surface's O at 1.98 Å, with 1 Ti–O bond of the slab opened; counted from a metastable form of the clean slab; its class is unchecked against measurements", "r²SCAN+rVV10": -4.1, "rev-vdW-DF2": -3.45, "RPBE-D3": -2.9, "HSE06-D3": -4.45, "ωB97M-V": -4.12}, {"member": "bare tetragonal SrTiO₃(001), TiO₂-ended", "note": "0.8 per nm²; Hf bonded to the surface's Sr at 3.17 Å; its class is unchecked against measurements", "r²SCAN+rVV10": -5.33, "rev-vdW-DF2": -4.65, "RPBE-D3": -3.98, "HSE06-D3": -5.79, "ωB97M-V": -5.53}, {"member": "bare tetragonal SrTiO₃(001), SrO-ended", "note": "0.8 per nm²; Hf bonded to the surface's O at 1.85 Å, with 1 Ti–O bond of the slab opened; its class is unchecked against measurements", "r²SCAN+rVV10": -4.56, "rev-vdW-DF2": -4.15, "RPBE-D3": -4.2, "HSE06-D3": -5.0, "ωB97M-V": -4.73}], "agreement": {"margin": 0.05, "all methods": {"on_each_member's_sign": {"agree": 5, "disagree": 0}, "on_each_pair's_order": {"agree": 9, "disagree": 1}}, "rev-vdW-DF2 against r²SCAN+rVV10": {"on_each_member's_sign": {"agree": 5, "disagree": 0}, "on_each_pair's_order": {"agree": 10, "disagree": 0}, "mean_difference": 0.542, "mean_absolute_difference_as_percent_of_the_mean_size": 14.4, "mean_absolute_difference_in_changes_between_members_as_percent_of_their_mean_size": 9.5}, "RPBE-D3 against r²SCAN+rVV10": {"on_each_member's_sign": {"agree": 5, "disagree": 0}, "on_each_pair's_order": {"agree": 9, "disagree": 1}, "mean_difference": 0.948, "mean_absolute_difference_as_percent_of_the_mean_size": 25.1, "mean_absolute_difference_in_changes_between_members_as_percent_of_their_mean_size": 30.0}, "HSE06-D3 against r²SCAN+rVV10": {"on_each_member's_sign": {"agree": 5, "disagree": 0}, "on_each_pair's_order": {"agree": 10, "disagree": 0}, "mean_difference": -0.362, "mean_absolute_difference_as_percent_of_the_mean_size": 9.6, "mean_absolute_difference_in_changes_between_members_as_percent_of_their_mean_size": 6.6}, "ωB97M-V against r²SCAN+rVV10": {"on_each_member's_sign": {"agree": 5, "disagree": 0}, "on_each_pair's_order": {"agree": 10, "disagree": 0}, "mean_difference": -0.122, "mean_absolute_difference_as_percent_of_the_mean_size": 3.2, "mean_absolute_difference_in_changes_between_members_as_percent_of_their_mean_size": 5.5}}}]}